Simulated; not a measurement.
{"material": "P4₂/nmc ZrO₂(001) on I4₁/a CaWO₄(001)", "family": "junctions of semiconductors and insulators", "design": {"substrate": "CaWO4", "film": "ZrO2 P4_2/nmc", "fit": 1}, "method": "One abrupt interface between two stoichiometric slabs in vacuum, at 0 K, with the film strained to the substrate. Indices are on the axes of each space group's standard setting. Each crystal was relaxed beforehand in r²SCAN+rVV10 in VASP. The learned potential PET-MAD ranked its faces and endings, and with D3 chose the arrangement, and but for magnetic metals and some other magnets set the film's thinning and inner displacements and each slab's far face, which DFT holds as they are. r²SCAN+rVV10 in our DFT code (PAW, 480 eV, dipole correction) relaxed up to 6 Å on each side of the interface, and the same atoms of each slab alone, for up to three pairs of endings. The values are those of the pair with the highest work of separation less the cost of its two cuts, which is the potential's less what the bare slabs gain in DFT. Band edges are those of the unstrained bulk crystals in HSE06, plus any spin–orbit shift from r²SCAN in VASP, lined up by the atoms' potentials in each slab's middle, and followed to the interface along any field there.", "check_against_measurements": {"summary": "The valence offsets were compared with published measurements on 103 pairs, whatever face was measured, and the conduction offsets on 40, many of them derived from measured gaps. They were 0.91 and 0.93 eV off (root mean square). Half of the valence offsets were within 0.38 eV, but 19 missed by over 1 eV, and the worst by 3.9 eV. Sorted afterwards, those with a face that is said to be made neutral by a partly filled plane, or with a warning of a field, did no better than predicting no change, and those with a gap of over 6 eV were about 1.2 eV off. The work and the dipole are unchecked. About a fifth of the library was added after this comparison: most of its magnets, ordered alloys and semimetals, every crystal of over 24 atoms, and those with Pr, Nd or a noble gas.", "properties": {"valence offset": {"bar": "missed, with a mean error in a change of 0.92 eV, against a bar of 0.35 and 1.76 for predicting no change", "least_change_taken_as_resolved": "0.95 eV"}, "conduction offset": {"bar": "missed, with a mean error in a change of 0.70 eV, against a bar of 0.35 and 1.42 for predicting no change", "least_change_taken_as_resolved": "0.95 eV"}}}, "known_limit": "Our DFT code often warns that a k-mesh, which is shifted off Γ, lacks the crystal's symmetry. For 107 bulk crystals with that warning, the HSE06 gaps were within 0.1 eV of VASP's. Its effect on the slabs is untested.", "warnings": ["Nothing tests how far the two crystals would react in time, or whether this interface could be grown. Other faces, endings or oxygen contents can give very different values."], "substrate": {"formula": "CaWO4", "space_group": "I4_1/a", "lattice_lengths_A": [5.222, 5.222, 11.258], "face": "(001)", "cells_in_the_ending": 1, "outer_planes_before_relaxing": "O₂, CaW at 1.0 Å, O₂ at 2.0 Å, O₂ at 2.8 Å", "on_the_relaxed_bare_face": "each element's outermost atom lies at a depth of 0.0 Å for O, 1.0 Å for W and 1.0 Å for Ca", "hse06_gap_eV": 5.58, "r2scan_rvv10_gap_without_spin_orbit_coupling_eV": 4.54, "spin_orbit_coupling_included": true, "bare_ionisation_energy_eV": 8.59, "bare_electron_affinity_eV": 3.01}, "film": {"formula": "ZrO2", "space_group": "P4_2/nmc", "lattice_lengths_A": [3.596, 3.596, 5.201], "face": "(001)", "cells_in_the_ending": 1, "outer_planes_before_relaxing": "O, Zr at 1.0 Å, O at 2.1 Å, O at 2.6 Å", "on_the_relaxed_bare_face": "each element's outermost atom lies at a depth of 0.0 Å for O and 0.9 Å for Zr", "note": "The lattice lengths are the unstrained crystal's, and the bare levels the strained film's.", "hse06_gap_eV": 5.69, "r2scan_rvv10_gap_without_spin_orbit_coupling_eV": 4.58, "spin_orbit_coupling_included": true, "bare_ionisation_energy_eV": 8.62, "bare_electron_affinity_eV": 2.93}, "fit": "2 cells of ZrO₂(001) on 1 of CaWO₄(001), with [1-10] along [100], in 27.3 Å² and 84 atoms; the film is strained by +2.7% and +2.7% in the plane and −0.8% along its normal", "values": {"valence_offset_eV": 0.02, "conduction_offset_eV": 0.13, "work_of_separation_J_per_m2": 2.11, "shortest_distance_across_A": 2.27, "interface_dipole_eV": 0.05, "alignment": "between types I and II, as the two valence edges are nearly level"}, "standard_errors": {}, "definitions": {"valence_offset_eV": "The film's valence edge less the substrate's.", "conduction_offset_eV": "The film's conduction edge less the substrate's.", "work_of_separation_J_per_m2": "The energy to part the interface into two relaxed slabs, with the film still strained.", "shortest_distance_across_A": "The shortest distance between an atom of the substrate and one of the film.", "interface_dipole_eV": "How far joining raises the film's levels against the substrate's, from where a common vacuum level puts them."}, "search": ["the learned potential PET-MAD, with D3's dispersion, relaxed 32 placings, and has a work of separation of 2.06 J/m² for this one", "CaWO₄ ends, before relaxing and in one cell of its face, in O₂, CaW at 1.0 Å, O₂ at 2.0 Å, O₂ at 2.8 Å", "ZrO₂ ends, before relaxing and in one cell of its face, in O, Zr at 1.0 Å, O at 2.1 Å, O at 2.6 Å"], "other_endings": [], "bonding": "shortest distance across 2.27 Å (Zr–O, the film's atom first); contacts within 1.17 times their covalent radii and 0.7 Å of both atoms' shortest: Zr–O 11.0 per nm² at 2.27–2.48 Å, O–W 7.3 per nm² at 2.40–2.41 Å, O–Ca 7.3 per nm² at 2.53–2.65 Å", "structure": {"cell_A": [[5.222, 0.0, 0.0], [0.0, 5.222, 0.0], [0.0, 0.0, 50.4]], "symbols": "O O Ca W O O O O Ca W O O O O Ca W O O O O Ca W O O O O Ca W O O O O Ca W O O O O Ca W O O O Zr O O Zr O O Zr O O Zr O O Zr O O Zr O O Zr O O Zr O O Zr O O Zr O O Zr O O Zr O O Zr O O Zr O", "substrate_atoms": 42, "positions_from_the_learned_potential_A": [[0.89, 4.07, 6.62], [4.33, 1.17, 6.63], [2.61, 2.61, 7.63], [5.22, 0.0, 7.61], [3.93, 4.31, 8.51], [1.29, 0.91, 8.51], [1.25, 3.47, 9.43], [3.97, 1.75, 9.42], [2.61, 0.0, 10.36], [5.22, 2.61, 10.37], [4.4, 3.86, 11.35], [0.82, 1.36, 11.35], [3.43, 1.35, 12.24], [1.79, 3.87, 12.24], [0.0, 0.0, 13.21], [2.61, 2.61, 13.21], [1.35, 1.79, 14.19], [3.87, 3.43, 14.19], [3.87, 0.82, 15.05], [1.35, 4.4, 15.05], [0.0, 2.61, 16.03], [2.61, 0.0, 16.03], [1.79, 1.26, 17.01], [3.43, 3.96, 17.01], [0.82, 3.96, 17.87], [4.4, 1.26, 17.87], [2.61, 2.61, 18.84], [0.0, 0.0, 18.84], [3.96, 4.4, 19.82], [1.26, 0.82, 19.82], [1.3, 3.42, 20.7], [3.93, 1.81, 20.71], [2.61, 5.22, 21.7], [5.22, 2.61, 21.64], [4.46, 3.91, 22.6], [0.75, 1.32, 22.62], [3.33, 1.4, 23.65], [1.84, 3.74, 23.62], [0.01, 0.02, 24.45], [2.61, 2.6, 24.75], [1.31, 1.55, 25.6], [3.98, 3.61, 25.41], [0.41, 1.16, 43.78], [1.72, 5.07, 42.87], [3.02, 1.16, 41.99], [0.41, 1.16, 41.19], [1.69, 2.48, 40.26], [3.02, 1.19, 39.3], [0.42, 1.2, 38.63], [1.71, 5.11, 37.67], [3.02, 1.19, 36.66], [0.41, 1.19, 36.1], [1.71, 2.49, 35.09], [3.02, 1.19, 34.08], [0.41, 1.19, 33.52], [1.71, 5.11, 32.51], [3.04, 1.16, 31.59], [0.56, 0.97, 30.88], [1.93, 2.21, 29.97], [3.37, 1.04, 29.05], [0.95, 1.25, 28.22], [2.47, 0.16, 27.3], [3.83, 1.28, 26.33], [3.02, 3.77, 43.78], [4.33, 2.46, 42.87], [0.41, 3.77, 41.99], [3.02, 3.78, 41.19], [4.3, 5.09, 40.26], [0.41, 3.8, 39.3], [3.03, 3.81, 38.63], [4.32, 2.49, 37.67], [0.41, 3.8, 36.66], [3.02, 3.8, 36.1], [4.32, 5.11, 35.09], [0.41, 3.8, 34.08], [3.02, 3.8, 33.52], [4.32, 2.49, 32.51], [0.61, 3.62, 31.48], [3.31, 3.62, 30.81], [4.66, 4.78, 29.82], [0.96, 3.73, 28.87], [3.76, 3.91, 28.04], [5.21, 2.75, 27.12], [1.36, 4.0, 26.23]], "relaxed_positions_A": [[0.89, 4.07, 6.62], [4.33, 1.17, 6.63], [2.61, 2.61, 7.63], [5.22, 0.0, 7.61], [3.93, 4.31, 8.51], [1.29, 0.91, 8.51], [1.25, 3.47, 9.43], [3.97, 1.75, 9.42], [2.61, 0.0, 10.36], [5.22, 2.61, 10.37], [4.4, 3.86, 11.35], [0.82, 1.36, 11.35], [3.43, 1.35, 12.24], [1.79, 3.87, 12.24], [0.0, 0.0, 13.21], [2.61, 2.61, 13.21], [1.35, 1.79, 14.19], [3.87, 3.43, 14.19], [3.87, 0.82, 15.05], [1.35, 4.4, 15.05], [0.0, 2.61, 16.03], [2.61, 0.0, 16.03], [1.79, 1.26, 17.01], [3.43, 3.96, 17.01], [0.82, 3.96, 17.87], [4.4, 1.26, 17.87], [2.61, 2.61, 18.84], [0.0, 0.0, 18.84], [3.96, 4.4, 19.82], [1.26, 0.82, 19.82], [1.29, 3.42, 20.69], [3.93, 1.8, 20.7], [2.61, 5.21, 21.69], [5.22, 2.61, 21.64], [4.45, 3.9, 22.6], [0.75, 1.31, 22.62], [3.34, 1.41, 23.63], [1.83, 3.73, 23.6], [0.0, 0.02, 24.45], [2.61, 2.6, 24.73], [1.31, 1.55, 25.6], [3.96, 3.62, 25.42], [0.43, 1.16, 43.75], [1.74, 5.08, 42.85], [3.05, 1.16, 41.96], [0.43, 1.17, 41.16], [1.72, 2.48, 40.24], [3.05, 1.19, 39.27], [0.44, 1.2, 38.61], [1.73, 5.11, 37.64], [3.04, 1.19, 36.63], [0.43, 1.19, 36.07], [1.73, 2.5, 35.06], [3.05, 1.19, 34.05], [0.43, 1.19, 33.49], [1.73, 5.11, 32.48], [3.05, 1.17, 31.56], [0.56, 0.99, 30.87], [1.94, 2.22, 29.95], [3.37, 1.05, 29.02], [0.94, 1.24, 28.22], [2.46, 0.15, 27.29], [3.82, 1.27, 26.31], [3.05, 3.77, 43.75], [4.35, 2.46, 42.85], [0.44, 3.77, 41.96], [3.04, 3.78, 41.16], [4.33, 5.09, 40.24], [0.44, 3.8, 39.27], [3.05, 3.82, 38.61], [4.35, 2.5, 37.64], [0.43, 3.8, 36.63], [3.04, 3.8, 36.07], [4.35, 5.11, 35.06], [0.43, 3.8, 34.05], [3.04, 3.81, 33.49], [4.35, 2.5, 32.48], [0.62, 3.63, 31.45], [3.32, 3.64, 30.8], [4.67, 4.8, 29.8], [0.97, 3.75, 28.85], [3.76, 3.91, 28.04], [5.2, 2.74, 27.11], [1.33, 4.01, 26.21]], "largest_force_eV_per_A": 0.037}, "run_times": ["structure search with the learned potential PET-MAD and D3 (84 atoms): 202 s on 16 vCPUs (AMD EPYC).", "r²SCAN+rVV10 potentials and edges of a bulk crystal in our DFT code, 2 runs (6 to 12 atoms): 4 to 8 s each on 16 vCPUs (AMD EPYC, Intel Xeon).", "HSE06 band edges of a bulk crystal in our DFT code, 2 runs (6 to 12 atoms): 6 to 14 s each on 16 vCPUs (AMD EPYC).", "r²SCAN+rVV10 relaxation of a slab in our DFT code, 3 runs (42 to 84 atoms): 39 to 120 s each on 16 vCPUs (AMD EPYC).", "r²SCAN+rVV10 single point of a slab in our DFT code, 3 runs (42 to 84 atoms): 15 to 93 s each on 16 vCPUs (AMD EPYC)."]}